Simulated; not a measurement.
{"property": "how strain changes a point defect's energies", "host": "β-Ga2O3", "formula": "Ga2O3", "defect": "C on a site of O paired with an interstitial H", "symbol": "C_O–H_i", "method": "Plane-wave PAW DFT, in a supercell of 170 sites with one k-point away from Γ, Gaussian smearing of 0.01 eV and no symmetry, at 0 K and without vibrations, dispersion or spin–orbit coupling. Each charge starts from its own lowest site, structure and spin, which a search of many sites, rebonded shapes and random moves had found in r²SCAN and HSE06, without strain and with an older build. HSE06 relaxed the atoms to 0.005 eV/Å without strain, and to 0.01 at each strain of the series. DD-r²SCAN and r²SCAN each moved the atoms again, without strain. Each method has its own lattice and elastic constants, and its cutoff's middle is 510 eV in HSE06, 570 eV in DD-r²SCAN and 570 eV in r²SCAN. DD-r²SCAN is a dielectric-dependent global hybrid on r²SCAN, whose 26.5% of exact exchange is the inverse of r²SCAN's optical permittivity. G₀W₀ gives only the slope of the host's gap, on r²SCAN's orbitals and lattice and among 4×2×2 k-points, and warned that its gap or screening isn't converged. Each relaxed cell was searched for lower electronic states. A strained one starts from the unstrained structure and magnetic order, so another form may come lower under strain. Dipoles come from the stress less the perfect supercell's, averaged over the defect's own symmetry. Charged formation energies have Kumagai and Oba's correction, with r²SCAN's static permittivity and its slope in the strain. Their dipoles take the band edge's own slope, in place of the program's estimated offset.", "known_error": "Against measurements, and as a share of their mean size, HSE06 missed the volumes of 12 dopants in Si, Ge, GaAs and diamond by 20% on average, the pressure shifts of 16 levels in Si, Ge, GaAs and InP by 19%, and the traceless dipoles of 6 defects in Si and diamond by 26%, with every clear sign right. Most of those levels' shifts are largely the band's own. No other host was checked, and so no oxide or nitride.", "definitions": "Strain and stress are positive in tension. The conventional cell's a lies along x and its b in the plane of x and y, and tensors are listed as xx, yy, zz, yz, xz and xy. The elastic dipole is minus the formation energy's slope in the strain, with the atoms' chemical potentials fixed. The relaxation volume is that energy's slope in the pressure, where 1 Å³ is 6.24 meV/GPa. It's the crystal's change of volume at a fixed number of sites. An atom's listed neighbours are only its nearest, and may leave out bonds that are over about a tenth longer. A charged defect's values depend on where its electrons go, and have the Fermi level tied to the valence band's top unless they name the conduction band. Where a strain splits either edge, dipoles and slopes take its mean, while the series takes the highest valence state and the lowest conduction one. Under biaxial strain the crystal is a film on the named plane with a free face, and under uniaxial stress a bar along the named direction with free sides, both by linear elasticity. The values hold only for the printed form and its copies under the host's symmetry. Any form on an unlike site or along an unlike bond wasn't strained, though it can lie close in energy and have slopes of the other sign.", "notes": ["By the search it can also take the charge +5, at which it wasn't strained."], "host_crystal": {"space_group": "C2/m", "a_b_c_Å": {"HSE06": [12.279, 3.042, 5.808], "DD-r²SCAN": [12.163, 3.017, 5.77], "r²SCAN": [12.256, 3.04, 5.809]}, "β_in_HSE06_degrees": 103.8, "volume_per_atom_Å3": {"HSE06": 10.53, "DD-r²SCAN": 10.28, "r²SCAN": 10.51}, "bulk_modulus_GPa": {"HSE06": 181, "DD-r²SCAN": 197, "r²SCAN": 181}, "elastic_constants_in_HSE06_GPa": {"C11": 246, "C12": 127, "C13": 135, "C15": -19, "C22": 357, "C23": 81, "C25": 14, "C33": 358, "C35": 8, "C44": 52, "C46": 18, "C55": 76, "C66": 99}, "band_gap_eV": {"HSE06": 4.19, "DD-r²SCAN": 5.74, "r²SCAN": 3.02}, "gap_under_pressure_meV_per_GPa": {"HSE06": 46.3, "DD-r²SCAN": 44.7, "r²SCAN": 45.0, "G₀W₀": 53.8}, "dipole_to_add_per_unit_charge_for_the_conduction_band_in_HSE06_eV": [8.4, 7.8, 9.0, 0.0, -0.6, 0.0]}, "states": [{"charge": 3, "net_spin_μB": 0, "structure_in_HSE06": {"point_group_within_0.1_Å": "m", "in_words": "One C lies between the sites, with 1 H at 1.09 Å, 2 O at 1.44 Å and 1 Ga at 2.01 Å. One H lies between the sites, with 1 C at 1.09 Å. A site of O, which in the perfect crystal has 3 neighbours at a mean 1.91 Å, is empty, with 1 Ga at 1.96 Å and 2 Ga at 2.27 Å from its middle. The host's other largest moves are O by 0.61 Å, O by 0.61 Å, Ga by 0.34 Å and Ga by 0.34 Å.", "nearest_atoms_Å": ["C 0.47 0.00 -0.58", "H 0.28 0.00 0.49", "O 1.30 1.13 -0.88", "O 1.30 -1.13 -0.88", "Ga -1.11 0.00 -1.83", "Ga -1.18 1.72 1.52", "Ga -1.18 -1.72 1.52"]}, "Bader_charges_and_volumes_in_HSE06": "C +0.58 e and 7.2 Å³; H -0.03 e and 3.7 Å³; the perfect host's Ga +2.01 e and 7.7 Å³; the perfect host's O -1.34 e and 12.4 Å³", "elastic_dipole_eV": {"HSE06": [-0.1, 13.8, 21.3, 0.0, 0.7, 0.0], "DD-r²SCAN": [-0.1, 14.3, 21.4, 0.0, 1.4, 0.0], "r²SCAN": [-0.7, 13.0, 20.5, 0.0, 0.7, 0.0]}, "relaxation_volume_Å3": {"HSE06": 8.6, "DD-r²SCAN": 8.0, "r²SCAN": 7.9}, "relaxation_volume_with_the_Fermi_level_at_the_conduction_band_Å3": {"HSE06": 30.9, "DD-r²SCAN": 29.5, "r²SCAN": 29.5}, "slopes_of_the_formation_energy": {"meV_per_%_of_biaxial_strain": {"(0 0 1)": {"HSE06": -8, "DD-r²SCAN": -9, "r²SCAN": 5}}, "meV_per_%_of_strain_under_uniaxial_stress": {"[1 0 0]": {"HSE06": 107, "DD-r²SCAN": 107, "r²SCAN": 110}}}}, {"charge": 1, "net_spin_μB": 0, "structure_in_HSE06": {"point_group_within_0.1_Å": "1", "in_words": "One H lies between the sites, with 1 O at 1.03 Å. One C has 1 O at 1.57 Å and 3 Ga at 1.94 to 1.98 Å, and lies 0.61 Å from a site of O, which in the perfect crystal has 3 neighbours at a mean 1.87 Å. The host's other largest moves are O by 0.64 Å.", "nearest_atoms_Å": ["H 0.12 -1.55 -0.28", "C -0.12 1.55 0.28", "O -0.05 -1.56 0.74", "O 0.22 1.54 -1.25", "Ga 0.89 0.13 1.14", "Ga 0.79 3.08 1.09", "Ga -2.07 1.56 0.58"]}, "Bader_charges_and_volumes_in_HSE06": "H +0.64 e and 1.0 Å³; C -0.81 e and 11.2 Å³", "elastic_dipole_eV": {"HSE06": [14.8, 12.7, -1.4, -0.1, 1.0, 0.1], "DD-r²SCAN": [15.4, 13.2, -1.2, -0.1, 1.4, 0.1], "r²SCAN": [14.0, 12.3, -1.2, -0.1, 1.1, 0.1]}, "relaxation_volume_Å3": {"HSE06": 8.6, "DD-r²SCAN": 8.4, "r²SCAN": 8.4}, "relaxation_volume_with_the_Fermi_level_at_the_conduction_band_Å3": {"HSE06": 16.0, "DD-r²SCAN": 15.6, "r²SCAN": 15.6}, "slopes_of_the_formation_energy": {"meV_per_%_of_biaxial_strain": {"(0 0 1)": {"HSE06": -284, "DD-r²SCAN": -295, "r²SCAN": -273}}, "meV_per_%_of_strain_under_uniaxial_stress": {"[1 0 0]": {"HSE06": -118, "DD-r²SCAN": -125, "r²SCAN": -112}}}}, {"charge": -1, "net_spin_μB": 0, "structure_in_HSE06": {"point_group_within_0.1_Å": "m", "in_words": "One C has 1 H at 1.08 Å and 3 Ga at 1.89 to 1.95 Å, and lies 0.15 Å from a site of O, which in the perfect crystal has 3 neighbours at a mean 1.91 Å. One H lies between the sites, with 1 C at 1.08 Å.", "nearest_atoms_Å": ["C -0.54 0.00 0.05", "H 0.54 0.00 -0.05", "Ga -1.16 0.00 -1.73", "Ga -1.00 1.52 1.17", "Ga -1.00 -1.52 1.18"]}, "Bader_charges_and_volumes_in_HSE06": "C -1.21 e and 12.4 Å³; H -0.08 e and 3.8 Å³", "elastic_dipole_eV": {"HSE06": [9.5, 8.5, 10.6, 0.0, 0.8, 0.0], "DD-r²SCAN": [10.0, 9.1, 11.3, 0.0, 0.7, 0.0], "r²SCAN": [10.0, 8.7, 10.5, 0.0, 0.9, 0.0]}, "relaxation_volume_Å3": {"HSE06": 8.4, "DD-r²SCAN": 8.2, "r²SCAN": 8.6}, "relaxation_volume_with_the_Fermi_level_at_the_conduction_band_Å3": {"HSE06": 1.0, "DD-r²SCAN": 1.1, "r²SCAN": 1.4}, "slopes_of_the_formation_energy": {"meV_per_%_of_biaxial_strain": {"(0 0 1)": {"HSE06": -116, "DD-r²SCAN": -121, "r²SCAN": -122}}, "meV_per_%_of_strain_under_uniaxial_stress": {"[1 0 0]": {"HSE06": -39, "DD-r²SCAN": -40, "r²SCAN": -43}}}}], "levels": [{"transition": "(+3/+1)", "notes": ["These charges' lowest forms are different centres, on unlike sites. So this level and its shifts hold only if the defect can move from one to the other."], "above_the_valence_band_eV": {"HSE06": 2.34, "DD-r²SCAN": 3.02, "r²SCAN": 1.39}, "growth_of_its_distance_from_the_valence_band_meV_per_GPa": {"HSE06": 0, "DD-r²SCAN": 1, "r²SCAN": 2}, "growth_of_its_distance_from_the_conduction_band_meV_per_GPa": {"HSE06": 46, "DD-r²SCAN": 43, "r²SCAN": 43}}, {"transition": "(+1/-1)", "notes": ["These charges' lowest forms are different centres, on unlike sites. So this level and its shifts hold only if the defect can move from one to the other."], "above_the_valence_band_eV": {"HSE06": 2.63, "DD-r²SCAN": 3.25, "r²SCAN": 1.67}, "growth_of_its_distance_from_the_valence_band_meV_per_GPa": {"HSE06": -1, "DD-r²SCAN": -1, "r²SCAN": 1}, "growth_of_its_distance_from_the_conduction_band_meV_per_GPa": {"HSE06": 47, "DD-r²SCAN": 45, "r²SCAN": 44}}], "agreement_of_the_methods": "Each of the defect's volumes and slopes has 3 methods. Of the 14 that aren't close to zero, they differ on the sign of 1 (the biaxial slope for the charge +3 on (0 0 1)), and their range is a median 6% of the largest size. They differ on the order of the charges' volumes.", "series_in_HSE06": {"hydrostatic_pressure": {"volume_change_%": [-1.5, 0.0, 1.5], "pressure_GPa": [2.8, 0.0, -2.63], "band_gap_eV": [4.316, 4.19, 4.065], "charge_+3": {"change_in_formation_energy_meV": [150, 0, -155], "the_same_at_the_conduction_band_meV": [527, 0, -531], "mean_distance_from_C_to_its_1_nearest_H_Å": [1.088, 1.089, 1.09], "mean_distance_from_H_to_its_1_nearest_C_Å": [1.088, 1.089, 1.09]}, "charge_+1": {"change_in_formation_energy_meV": [145, 0, -146], "the_same_at_the_conduction_band_meV": [271, 0, -271], "mean_distance_from_H_to_its_1_nearest_O_Å": [1.031, 1.03, 1.028], "mean_distance_from_C_to_its_1_nearest_O_Å": [1.569, 1.569, 1.568]}, "charge_-1": {"change_in_formation_energy_meV": [144, 0, -142], "mean_distance_from_C_to_its_1_nearest_H_Å": [1.079, 1.081, 1.083], "mean_distance_from_H_to_its_1_nearest_C_Å": [1.079, 1.081, 1.083]}, "(+3/+1)_between_different_centres_above_the_valence_band_eV": [2.335, 2.338, 2.342], "(+1/-1)_between_different_centres_above_the_valence_band_eV": [2.627, 2.627, 2.629]}, "biaxial_strain_on_(0 0 1)": {"strain_%": [-2.0, -1.0, 0.0, 1.0, 2.0], "stress_GPa": [-7.17, -3.62, 0.0, 3.62, 7.17], "volume_change_per_unit_strain": 1.39, "band_gap_eV": [4.386, 4.293, 4.19, 4.038, 3.861], "rise_of_the_valence_top_beyond_its_mean_slope_meV": [-2, -1, 0, 41, 98], "charge_+3": {"change_in_formation_energy_meV": [8, 6, 0, 109, 256], "the_same_at_the_conduction_band_meV": [595, 314, 0, -348, -732], "mean_distance_from_C_to_its_1_nearest_H_Å": [1.092, 1.09, 1.089, 1.087, 1.086], "mean_distance_from_H_to_its_1_nearest_C_Å": [1.092, 1.09, 1.089, 1.087, 1.086]}, "charge_+1": {"change_in_formation_energy_meV": [573, 284, 0, -244, -476], "the_same_at_the_conduction_band_meV": [769, 386, 0, -396, -806], "mean_distance_from_H_to_its_1_nearest_O_Å": [1.025, 1.028, 1.03, 1.031, 1.031], "mean_distance_from_C_to_its_1_nearest_O_Å": [1.577, 1.573, 1.569, 1.565, 1.559]}, "charge_-1": {"change_in_formation_energy_meV": [248, 120, 0, -157, -327], "mean_distance_from_C_to_its_1_nearest_H_Å": [1.079, 1.08, 1.081, 1.082, 1.083], "mean_distance_from_H_to_its_1_nearest_C_Å": [1.079, 1.08, 1.081, 1.082, 1.083]}, "(+3/+1)_between_different_centres_above_the_valence_band_eV": [2.62, 2.477, 2.338, 2.161, 1.972], "(+1/-1)_between_different_centres_above_the_valence_band_eV": [2.464, 2.545, 2.627, 2.67, 2.701], "notes": ["At -2%, the two levels of the charge +1 are in reverse order, so these forms give it no stable range there, though another of its centres might."]}, "uniaxial_stress_along_[1 0 0]": {"strain_%": [-1.0, 0.0, 1.0], "stress_GPa": [-1.6, 0.0, 1.59], "volume_change_per_unit_strain": 0.39, "band_gap_eV": [4.221, 4.19, 4.157], "charge_+3": {"change_in_formation_energy_meV": [-112, 0, 116], "the_same_at_the_conduction_band_meV": [-19, 0, 16], "mean_distance_from_C_to_its_1_nearest_H_Å": [1.09, 1.089, 1.088], "mean_distance_from_H_to_its_1_nearest_C_Å": [1.09, 1.089, 1.088]}, "charge_+1": {"change_in_formation_energy_meV": [120, 0, -115], "the_same_at_the_conduction_band_meV": [150, 0, -148], "mean_distance_from_H_to_its_1_nearest_O_Å": [1.029, 1.03, 1.031], "mean_distance_from_C_to_its_1_nearest_O_Å": [1.571, 1.569, 1.566]}, "charge_-1": {"change_in_formation_energy_meV": [40, 0, -41], "mean_distance_from_C_to_its_1_nearest_H_Å": [1.081, 1.081, 1.081], "mean_distance_from_H_to_its_1_nearest_C_Å": [1.081, 1.081, 1.081]}, "(+3/+1)_between_different_centres_above_the_valence_band_eV": [2.453, 2.338, 2.222], "(+1/-1)_between_different_centres_above_the_valence_band_eV": [2.587, 2.627, 2.664]}}, "run_times": ["HSE06 relaxation and search for lower states of the perfect supercell, in the DFT code (170 atoms): 29 s on one H200.", "HSE06 relaxation and search for lower states, in the DFT code, 3 runs (171 atoms): 28 to 43 s each on one H200.", "HSE06 relaxations and searches for lower states under strain of the perfect supercell, in the DFT code, 2 runs (170 atoms): 53 to 57 s each on one H200.", "HSE06 relaxations and searches for lower states under strain of the perfect supercell, in the DFT code (170 atoms): 91 s on one H100.", "HSE06 relaxations and searches for lower states under strain, in the DFT code (171 atoms): 201 s on one H100.", "HSE06 relaxations and searches for lower states under strain, in the DFT code, 2 runs (171 atoms): 200 to 206 s each on one H200.", "DD-r²SCAN relaxation and search for lower states of the perfect supercell, in the DFT code (170 atoms): 42 s on one H200.", "DD-r²SCAN relaxation and search for lower states, in the DFT code, 2 runs (171 atoms): 46 to 51 s each on one H200.", "DD-r²SCAN relaxation and search for lower states, in the DFT code (171 atoms): 44 s on one H100.", "r²SCAN relaxation and search for lower states of the perfect supercell, in the DFT code (170 atoms): 139 s on 8 vCPUs (AMD EPYC).", "r²SCAN relaxation and search for lower states, in the DFT code, 3 runs (171 atoms): 217 to 259 s each on 8 vCPUs (AMD EPYC)."]}